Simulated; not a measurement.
{"material": "Fm-3m RbF(100) on Fd-3m MgAl₂O₄(100)", "family": "junctions of semiconductors and insulators", "design": {"substrate": "MgAl2O4", "film": "RbF", "fit": 1}, "method": "Our DFT code. r²SCAN+rVV10 with PAW at 480 eV and a dipole correction, on two stoichiometric slabs that meet at one interface, in vacuum. A metal's slab is about 12 Å thick, and another's about 18 to 22 Å, or less in the densest crystals. The learned potential PET-MAD, with D3, thins the strained film, relaxes each slab's far face, and searches the placings of a few stored endings. It moves a magnetic metal, and some other magnets, only as a whole, and those thin as a usual metal does. For up to three pairs of endings, DFT then relaxes up to 6 Å on each side of the interface, with the rest of the film rigid, and the same atoms of each slab alone. The values are those of the pair with the highest work of separation less the cost of its two cuts, which is the potential's less what the bare slabs gain in DFT. Band edges are the unstrained bulk crystals' in HSE06, plus spin–orbit shifts from r²SCAN in VASP where an element is as heavy as Cu (in a magnet, only with Se, Br, Te or I). They are lined up by the atoms' potentials in each slab's middle, and followed to the interface along any field there. Where a metal's carriers enter r²SCAN's own bands, they are read just behind the relaxed atoms. The crystals were relaxed once beforehand in VASP's r²SCAN+rVV10, and PET-MAD ranked their faces.", "check_against_measurements": {"summary": "The valence offsets were compared with published measurements on 103 pairs, whatever face was measured, and the conduction offsets on 40, many of them derived from measured gaps. They were 0.91 and 0.93 eV off (root mean square). Half of the valence offsets were within 0.38 eV, but 19 missed by over 1 eV, and the worst by 3.9 eV. Sorted afterwards, those with a face that is said to be made neutral by a partly filled plane, or with a warning of a field, did no better than predicting no change, and those with a gap of over 6 eV were about 1.2 eV off. The work and the dipole are unchecked. About a fifth of the library was added after this comparison: most of its magnets, ordered alloys and semimetals, every crystal of over 24 atoms, and those with Pr, Nd or a noble gas.", "properties": {"valence offset": {"bar": "missed, with a mean error in a change of 0.92 eV, against a bar of 0.35 and 1.76 for predicting no change", "least_change_taken_as_resolved": "0.95 eV"}, "conduction offset": {"bar": "missed, with a mean error in a change of 0.70 eV, against a bar of 0.35 and 1.42 for predicting no change", "least_change_taken_as_resolved": "0.95 eV"}}}, "known_limit": "Our DFT code often warns that a k-mesh, which is shifted off Γ, lacks the crystal's symmetry. For 107 bulk crystals with that warning, the HSE06 gaps were within 0.1 eV of VASP's. Its effect on the slabs is untested.", "no_result": "In the learned potential PET-MAD the two crystals' atoms mix at once, so the search found no abrupt interface.", "run_times": ["r²SCAN+rVV10 potentials and edges of a bulk crystal in our DFT code, 2 runs (2 to 14 atoms): 4 to 7 s each on 16 vCPUs (AMD EPYC).", "HSE06 band edges of a bulk crystal in our DFT code, 2 runs (2 to 14 atoms): 4 to 11 s each on 16 vCPUs (AMD EPYC, Intel Xeon)."]}